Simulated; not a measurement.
{"material": "P6₃/mmc Zr(0001) on F-43m CuCl(110)", "family": "metals on semiconductors and insulators", "design": {"substrate": "CuCl", "film": "Zr", "fit": 1}, "method": "One abrupt interface between two stoichiometric slabs in vacuum, at 0 K, with the film strained to the substrate. Indices are on the axes of each space group's standard setting. Each crystal was relaxed beforehand in r²SCAN+rVV10 in VASP. The learned potential PET-MAD ranked its faces and endings, and with D3 chose the arrangement, and but for magnetic metals and some other magnets set the film's thinning and inner displacements and each slab's far face, which DFT holds as they are. r²SCAN+rVV10 in our DFT code (PAW, 480 eV, dipole correction) relaxed up to 6 Å on each side of the interface, and the same atoms of each slab alone, for up to three pairs of endings. The values are those of the pair with the highest work of separation less the cost of its two cuts, which is the potential's less what the bare slabs gain in DFT. Band edges are those of the unstrained bulk crystals in HSE06, plus any spin–orbit shift from r²SCAN in VASP, lined up by the atoms' potentials in each slab's middle, and followed to the interface along any field there.", "check_against_measurements": {"summary": "The barriers were compared with published measurements on 249 pairs, whatever face was measured and with a pair's two barriers related by its measured gap, and were 0.45 eV off for electrons and 0.53 for holes (root mean square), with the largest misses on wide gaps. Their differences between two substrates under one metal beat predicting none, though for electrons only narrowly without the gaps of over 5 eV, but those between two metals on one substrate didn't: they were 0.44 eV off against 0.38, though 70% of those measured at 0.2 eV or more had the right sign. The works were compared with those of 62 pairs, mostly from liquid drops on ceramics or glass and then raised by 28% (the median by which the solid metals' calculated surface energies exceed their liquids' measured surface tensions), and were 0.76 J/m² too high on average, most of all on nitrides, SiC and diamond, and their differences were worse than predicting none (1.04 against 0.54 J/m²). The dipole is unchecked. Where two metals' barriers were calculated to differ by 0.65 eV or more, the measured difference was typically a third of that, so a ranking of metals is the calculation's, and may not hold in real contacts. The 25 electron barriers that were calculated at 0.6 eV or less, with 1.5 eV or more for holes, were 0.5 eV too low on average. About a fifth of the library was added after this comparison: most of its magnets, ordered alloys and semimetals, every crystal of over 24 atoms, and those with Pr, Nd or a noble gas. Eleven electron barriers with those metals, seven of them Cr's, were then 0.77 eV off, or 0.43 without Cr on BN, which was 2.2 eV too low. Three more were stopped unfinished.", "properties": {"electron barrier": {"bar": "missed, with an error in a change of substrate of 0.63 eV, against a bar of 0.40 and 1.31 for predicting no change", "least_change_taken_as_resolved": "0.65 eV"}, "hole barrier": {"bar": "missed, with an error in a change of substrate of 0.80 eV, against a bar of 0.40 and 1.71 for predicting no change", "least_change_taken_as_resolved": "0.8 eV"}}, "failed": {"a barrier's change between two metals on one substrate": "an error of 0.44 eV, against a bar of 0.40 and 0.38 for predicting no change", "work of separation": "an error in a change of 1.04 J/m², against a bar of 0.45 and 0.54 for predicting no change"}}, "known_limit": "Against measurements of liquid metals on crystals with a gap, this method's works of separation did worse than predicting no change. They are those of ideal, clean faces, and can be many times the measured ones, above all on diamond, SiC and nitrides. Our DFT code often warns that a k-mesh, which is shifted off Γ, lacks the crystal's symmetry. For 107 bulk crystals with that warning, the HSE06 gaps were within 0.1 eV of VASP's. Its effect on the slabs is untested.", "warnings": ["Nothing tests how far the two crystals would react in time, or whether this interface could be grown. Other faces, endings or oxygen contents can give very different values."], "caution": "Some of these results are doubtful; see the notes after them.", "substrate": {"formula": "CuCl", "space_group": "F-43m", "lattice_lengths_A": [5.329, 5.329, 5.329], "face": "(110)", "cells_in_the_ending": 1, "outer_planes_before_relaxing": "CuCl, CuCl at 1.9 Å", "on_the_relaxed_bare_face": "each element's outermost atom lies at a depth of 0.0 Å for Cl and 1.1 Å for Cu", "hse06_gap_eV": 2.36, "r2scan_rvv10_gap_without_spin_orbit_coupling_eV": 0.94, "spin_orbit_coupling_included": true, "bare_ionisation_energy_eV": 5.85, "bare_electron_affinity_eV": 3.49}, "film": {"formula": "Zr", "space_group": "P6_3/mmc", "lattice_lengths_A": [3.236, 3.236, 5.14], "face": "(0001)", "cells_in_the_ending": 1, "outer_planes_before_relaxing": "Zr, Zr at 2.6 Å", "note": "The lattice lengths are the unstrained crystal's, and the bare levels the strained film's.", "bare_work_function_eV": 4.39}, "fit": "12 cells of Zr(0001) on 5 of CuCl(110), with [1-210] along [1-11], in 100.4 Å² and 180 atoms; the film is strained by −3.0% and −4.9% in the plane and +2.9% along its normal", "values": {"electron_barrier_eV": 1.3, "hole_barrier_eV": 1.06, "work_of_separation_J_per_m2": 2.52, "shortest_distance_across_A": 2.6, "interface_dipole_eV": -0.41}, "standard_errors": {}, "definitions": {"electron_barrier_eV": "The substrate's conduction edge less the Fermi level.", "hole_barrier_eV": "The Fermi level less the substrate's valence edge.", "work_of_separation_J_per_m2": "The energy to part the interface into two relaxed slabs, with the film still strained.", "shortest_distance_across_A": "The shortest distance between an atom of the substrate and one of the film.", "interface_dipole_eV": "How far joining raises the film's levels against the substrate's, from where a common vacuum level puts them."}, "search": ["the learned potential PET-MAD, with D3's dispersion, relaxed 32 placings, and has a work of separation of 2.60 J/m² for this one", "CuCl ends, before relaxing and in one cell of its face, in CuCl, CuCl at 1.9 Å", "Zr ends, before relaxing and in one cell of its face, in Zr, Zr at 2.6 Å"], "other_endings": [], "bonding": "shortest distance across 2.60 Å (Zr–Cl, the film's atom first); contacts within 1.17 times their covalent radii and 0.7 Å of both atoms' shortest: Zr–Cl 12.9 per nm² at 2.60–2.77 Å, Zr–Cu 22.9 per nm² at 2.63–3.39 Å", "structure": {"cell_A": [[-7.537, 5.329, 0.0], [-3.768, -10.658, 0.0], [0.0, 0.0, 48.0]], "symbols": "Cu Cl Cu Cl Cu Cl Cu Cl Cu Cl Cu Cl Cu Cl Cu Cl Cu Cl Cu Cl Cu Cl Cu Cl Cu Cl Cu Cl Cu Cl Cu Cl Cu Cl Cu Cl Cu Cl Cu Cl Cu Cl Cu Cl Cu Cl Cu Cl Cu Cl Cu Cl Cu Cl Cu Cl Cu Cl Cu Cl Cu Cl Cu Cl Cu Cl Cu Cl Cu Cl Cu Cl Cu Cl Cu Cl Cu Cl Cu Cl Cu Cl Cu Cl Cu Cl Cu Cl Cu Cl Cu Cl Cu Cl Cu Cl Cu Cl Cu Cl Cu Cl Cu Cl Cu Cl Cu Cl Cu Cl Cu Cl Cu Cl Cu Cl Cu Cl Cu Cl Zr Zr Zr Zr Zr Zr Zr Zr Zr Zr Zr Zr Zr Zr Zr Zr Zr Zr Zr Zr Zr Zr Zr Zr Zr Zr Zr Zr Zr Zr Zr Zr Zr Zr Zr Zr Zr Zr Zr Zr Zr Zr Zr Zr Zr Zr Zr Zr Zr Zr Zr Zr Zr Zr Zr Zr Zr Zr Zr Zr", "substrate_atoms": 120, "positions_from_the_learned_potential_A": [[-5.64, -2.46, 8.29], [-7.52, -1.71, 7.22], [-7.52, -6.18, 9.26], [-5.65, -4.49, 9.36], [-5.66, -2.79, 10.83], [-7.54, -1.55, 11.4], [-7.54, -5.33, 13.08], [-5.65, -4.0, 13.08], [-5.65, -2.66, 14.97], [-7.54, -1.33, 14.97], [-7.54, -5.33, 16.85], [-5.65, -4.0, 16.85], [-5.65, -2.66, 18.74], [-7.54, -1.33, 18.74], [-7.54, -5.33, 20.62], [-5.65, -4.0, 20.62], [-5.65, -2.66, 22.5], [-7.54, -1.33, 22.5], [-7.19, -5.38, 24.45], [-5.58, -3.81, 24.53], [-5.9, -1.75, 25.71], [-7.97, -1.24, 26.35], [-7.16, -6.93, 28.16], [-6.11, -2.99, 28.45], [-5.64, 2.87, 8.29], [-7.52, 3.62, 7.22], [-7.52, -0.85, 9.26], [-5.65, 0.84, 9.36], [-5.66, 2.54, 10.83], [-7.54, 3.78, 11.4], [-7.54, 0.0, 13.08], [-5.65, 1.33, 13.08], [-5.65, 2.66, 14.97], [-7.54, 4.0, 14.97], [-7.54, 0.0, 16.85], [-5.65, 1.33, 16.85], [-5.65, 2.66, 18.74], [-7.54, 4.0, 18.74], [-7.54, 0.0, 20.62], [-5.65, 1.33, 20.62], [-5.65, 2.66, 22.5], [-7.54, 4.0, 22.5], [-7.49, -0.09, 24.46], [-5.81, 1.38, 24.38], [-5.95, 3.51, 28.41], [-7.38, 3.7, 26.39], [-9.08, -0.44, 28.32], [-5.88, 0.35, 28.47], [-1.87, -2.46, 8.29], [-3.76, -1.71, 7.22], [-3.75, -6.18, 9.26], [-1.88, -4.49, 9.36], [-1.89, -2.79, 10.83], [-3.77, -1.55, 11.4], [-3.77, -5.33, 13.08], [-1.88, -4.0, 13.08], [-1.88, -2.66, 14.97], [-3.77, -1.33, 14.97], [-3.77, -5.33, 16.85], [-1.88, -4.0, 16.85], [-1.88, -2.66, 18.74], [-3.77, -1.33, 18.74], [-3.77, -5.33, 20.62], [-1.88, -4.0, 20.62], [-1.88, -2.66, 22.5], [-3.77, -1.33, 22.5], [-4.0, -5.46, 24.56], [-1.97, -4.06, 24.31], [-1.9, -2.52, 26.11], [-3.78, -1.05, 25.95], [-4.79, -5.94, 28.28], [-3.17, -4.18, 27.36], [-5.64, -7.79, 8.29], [-7.52, -7.04, 7.22], [-3.75, -0.85, 9.26], [-1.88, 0.84, 9.36], [-5.66, -8.12, 10.83], [-7.54, -6.88, 11.4], [-3.77, 0.0, 13.08], [-5.65, -9.33, 13.08], [-5.65, -7.99, 14.97], [-7.54, -6.66, 14.97], [-3.77, 0.0, 16.85], [-1.88, 1.33, 16.85], [-5.65, -7.99, 18.74], [-7.54, -6.66, 18.74], [-3.77, 0.0, 20.62], [-1.88, 1.33, 20.62], [-5.65, -7.99, 22.5], [-7.54, -6.66, 22.5], [-3.84, 0.64, 23.68], [-5.59, -9.33, 24.39], [-5.66, -6.93, 26.0], [-7.81, -6.99, 25.98], [-3.3, -1.35, 28.12], [-5.17, -9.52, 28.36], [-9.41, -2.46, 8.29], [-3.76, -7.04, 7.22], [-7.52, 4.48, 9.26], [-9.41, -4.49, 9.36], [-9.42, -2.79, 10.83], [-3.77, -6.88, 11.4], [0.0, 0.0, 13.08], [-9.42, -4.0, 13.08], [-9.42, -2.66, 14.97], [-3.77, -6.66, 14.97], [-3.77, -10.66, 16.85], [-9.42, -4.0, 16.85], [-9.42, -2.66, 18.74], [-3.77, -6.66, 18.74], [0.0, 0.0, 20.62], [-9.42, -4.0, 20.62], [-9.42, -2.66, 22.5], [-3.77, -6.66, 22.5], [-3.58, -10.07, 23.73], [-9.14, -4.03, 24.35], [-3.1, -7.69, 28.31], [-3.54, -7.25, 26.02], [-0.89, -1.94, 28.39], [-9.05, -4.39, 28.2], [-2.84, -6.29, 40.78], [-1.89, -4.91, 38.29], [-2.91, -6.34, 35.62], [-1.87, -4.89, 32.98], [-3.02, -6.33, 30.63], [-2.53, -3.18, 40.78], [-1.58, -1.8, 38.29], [-2.59, -3.23, 35.62], [-1.67, -1.88, 33.03], [-2.7, -3.42, 29.82], [-2.21, -0.07, 40.78], [-5.04, -9.35, 38.29], [-2.28, -0.12, 35.62], [-5.05, -9.41, 32.86], [-2.29, -0.32, 30.38], [-5.67, -7.62, 40.78], [-4.72, -6.24, 38.29], [-5.73, -7.67, 35.62], [-4.83, -6.25, 33.04], [-5.66, -7.73, 30.27], [-5.35, -4.51, 40.78], [-4.41, -3.13, 38.29], [-5.42, -4.56, 35.62], [-4.35, -3.17, 32.81], [-5.56, -4.58, 30.47], [-5.04, -1.4, 40.78], [-4.09, -0.02, 38.29], [-5.1, -1.45, 35.62], [-4.13, -0.01, 32.92], [-5.09, -1.43, 30.29], [-4.73, 1.7, 40.78], [-7.55, -7.57, 38.29], [-4.79, 1.66, 35.62], [-7.55, -7.57, 32.93], [-4.72, 1.78, 30.29], [-8.18, -5.85, 40.78], [-7.23, -4.46, 38.29], [-8.24, -5.89, 35.62], [-7.3, -4.4, 32.93], [-8.23, -5.86, 30.37], [-7.87, -2.74, 40.78], [-6.92, -1.36, 38.29], [-7.93, -2.78, 35.62], [-6.98, -1.45, 32.76], [-8.15, -2.65, 30.04], [-7.55, 0.37, 40.78], [-6.61, 1.75, 38.29], [-7.62, 0.33, 35.62], [-6.54, 1.64, 33.07], [-7.62, 0.46, 30.42], [-7.24, 3.48, 40.78], [-10.06, -5.8, 38.29], [-7.3, 3.43, 35.62], [-10.06, -5.8, 33.06], [-7.32, 3.37, 30.78], [-10.69, -4.07, 40.78], [-9.75, -2.69, 38.29], [-10.76, -4.12, 35.62], [-9.79, -2.77, 32.92], [-10.78, -4.3, 30.26]], "relaxed_positions_A": [[-5.64, -2.46, 8.29], [-7.52, -1.71, 7.22], [-7.52, -6.18, 9.26], [-5.65, -4.49, 9.36], [-5.66, -2.79, 10.83], [-7.54, -1.55, 11.4], [-7.54, -5.33, 13.08], [-5.65, -4.0, 13.08], [-5.65, -2.66, 14.97], [-7.54, -1.33, 14.97], [-7.54, -5.33, 16.85], [-5.65, -4.0, 16.85], [-5.65, -2.66, 18.74], [-7.54, -1.33, 18.74], [-7.54, -5.33, 20.62], [-5.65, -4.0, 20.62], [-5.65, -2.66, 22.5], [-7.54, -1.33, 22.5], [-7.16, -5.4, 24.49], [-5.59, -3.8, 24.53], [-5.89, -1.68, 25.76], [-7.97, -1.26, 26.34], [-7.18, -6.93, 28.2], [-6.1, -2.99, 28.46], [-5.64, 2.87, 8.29], [-7.52, 3.62, 7.22], [-7.52, -0.85, 9.26], [-5.65, 0.84, 9.36], [-5.66, 2.54, 10.83], [-7.54, 3.78, 11.4], [-7.54, 0.0, 13.08], [-5.65, 1.33, 13.08], [-5.65, 2.66, 14.97], [-7.54, 4.0, 14.97], [-7.54, 0.0, 16.85], [-5.65, 1.33, 16.85], [-5.65, 2.66, 18.74], [-7.54, 4.0, 18.74], [-7.54, 0.0, 20.62], [-5.65, 1.33, 20.62], [-5.65, 2.66, 22.5], [-7.54, 4.0, 22.5], [-7.53, -0.08, 24.46], [-5.81, 1.38, 24.37], [-5.93, 3.53, 28.41], [-7.42, 3.7, 26.38], [-9.03, -0.41, 28.33], [-5.88, 0.38, 28.47], [-1.87, -2.46, 8.29], [-3.76, -1.71, 7.22], [-3.75, -6.18, 9.26], [-1.88, -4.49, 9.36], [-1.89, -2.79, 10.83], [-3.77, -1.55, 11.4], [-3.77, -5.33, 13.08], [-1.88, -4.0, 13.08], [-1.88, -2.66, 14.97], [-3.77, -1.33, 14.97], [-3.77, -5.33, 16.85], [-1.88, -4.0, 16.85], [-1.88, -2.66, 18.74], [-3.77, -1.33, 18.74], [-3.77, -5.33, 20.62], [-1.88, -4.0, 20.62], [-1.88, -2.66, 22.5], [-3.77, -1.33, 22.5], [-4.06, -5.48, 24.53], [-2.0, -4.07, 24.31], [-1.9, -2.65, 26.19], [-3.77, -1.06, 25.94], [-4.8, -6.1, 28.26], [-3.14, -4.17, 27.45], [-5.64, -7.79, 8.29], [-7.52, -7.04, 7.22], [-3.75, -0.85, 9.26], [-1.88, 0.84, 9.36], [-5.66, -8.12, 10.83], [-7.54, -6.88, 11.4], [-3.77, 0.0, 13.08], [-5.65, -9.33, 13.08], [-5.65, -7.99, 14.97], [-7.54, -6.66, 14.97], [-3.77, 0.0, 16.85], [-1.88, 1.33, 16.85], [-5.65, -7.99, 18.74], [-7.54, -6.66, 18.74], [-3.77, 0.0, 20.62], [-1.88, 1.33, 20.62], [-5.65, -7.99, 22.5], [-7.54, -6.66, 22.5], [-3.84, 0.63, 23.71], [-5.59, -9.32, 24.39], [-5.69, -7.02, 25.94], [-7.85, -6.99, 25.99], [-3.3, -1.39, 28.13], [-5.24, -9.48, 28.36], [-9.41, -2.46, 8.29], [-3.76, -7.04, 7.22], [-7.52, 4.48, 9.26], [-9.41, -4.49, 9.36], [-9.42, -2.79, 10.83], [-3.77, -6.88, 11.4], [0.0, 0.0, 13.08], [-9.42, -4.0, 13.08], [-9.42, -2.66, 14.97], [-3.77, -6.66, 14.97], [-3.77, -10.66, 16.85], [-9.42, -4.0, 16.85], [-9.42, -2.66, 18.74], [-3.77, -6.66, 18.74], [0.0, 0.0, 20.62], [-9.42, -4.0, 20.62], [-9.42, -2.66, 22.5], [-3.77, -6.66, 22.5], [-3.58, -10.07, 23.74], [-9.13, -4.04, 24.35], [-2.97, -7.7, 28.29], [-3.56, -7.21, 26.03], [-0.87, -1.88, 28.4], [-9.07, -4.39, 28.2], [-2.81, -6.25, 40.82], [-1.86, -4.87, 38.34], [-2.87, -6.3, 35.67], [-1.86, -4.88, 32.99], [-2.97, -6.25, 30.61], [-2.49, -3.15, 40.82], [-1.55, -1.77, 38.34], [-2.56, -3.19, 35.67], [-1.72, -1.91, 32.98], [-2.65, -3.35, 29.97], [-2.18, -0.04, 40.82], [-5.0, -9.31, 38.34], [-2.24, -0.08, 35.67], [-5.08, -9.47, 32.89], [-2.3, -0.32, 30.39], [-5.63, -7.59, 40.82], [-4.69, -6.21, 38.34], [-5.7, -7.63, 35.67], [-4.83, -6.26, 33.04], [-5.66, -7.71, 30.34], [-5.32, -4.48, 40.82], [-4.37, -3.1, 38.34], [-5.38, -4.52, 35.67], [-4.38, -3.19, 32.8], [-5.53, -4.64, 30.4], [-5.01, -1.37, 40.82], [-4.06, 0.01, 38.34], [-5.07, -1.42, 35.67], [-4.15, -0.04, 32.94], [-5.11, -1.41, 30.3], [-4.69, 1.74, 40.82], [-7.51, -7.54, 38.34], [-4.76, 1.69, 35.67], [-7.56, -7.58, 32.96], [-4.72, 1.79, 30.32], [-8.15, -5.81, 40.82], [-7.2, -4.43, 38.34], [-8.21, -5.86, 35.67], [-7.28, -4.41, 32.94], [-8.26, -5.85, 30.4], [-7.83, -2.7, 40.82], [-6.89, -1.32, 38.34], [-7.9, -2.75, 35.67], [-7.03, -1.46, 32.78], [-8.15, -2.7, 30.08], [-7.52, 0.41, 40.82], [-6.57, 1.79, 38.34], [-7.58, 0.36, 35.67], [-6.54, 1.64, 33.09], [-7.61, 0.49, 30.46], [-7.2, 3.52, 40.82], [-10.03, -5.76, 38.34], [-7.27, 3.47, 35.67], [-10.05, -5.79, 33.08], [-7.32, 3.38, 30.79], [-10.66, -4.03, 40.82], [-9.71, -2.65, 38.34], [-10.72, -4.08, 35.67], [-9.82, -2.81, 32.87], [-10.83, -4.28, 30.26]], "largest_force_eV_per_A": 0.052}, "notes_on_the_results": {"warnings": ["The joined cell has rearranged, moving an atom of Cu in CuCl by 2.3 Å, and another search could end elsewhere.", "The crystals have begun to react or mix, and the values include that. These atoms have lost at least half of their shortest bonds to their own crystal, and are bonded to the other: 3 Cu of CuCl (from Cl to Zr) and 3 Cl of CuCl (from Cu to Zr)."]}, "run_times": ["structure search with the learned potential PET-MAD and D3 (180 atoms): 281 s on 16 vCPUs (Intel Xeon).", "r²SCAN+rVV10 potentials and edges of a bulk crystal in our DFT code (2 atoms): 4 s on 16 vCPUs (AMD EPYC).", "HSE06 band edges of a bulk crystal in our DFT code (2 atoms): 5 s on 16 vCPUs (AMD EPYC).", "r²SCAN+rVV10 relaxation of a slab in our DFT code, 3 runs (60 to 180 atoms): 92 to 1,054 s each on 16 vCPUs (Intel Xeon).", "r²SCAN+rVV10 single point of a slab in our DFT code (180 atoms): 1,229 s on 60 vCPUs (Intel Xeon).", "r²SCAN+rVV10 single point of a slab in our DFT code, 2 runs (60 to 120 atoms): 278 to 344 s each on 16 vCPUs (Intel Xeon)."]}